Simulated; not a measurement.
{"material": "C2/m Nb₂Se(001) on R-3m NaLuS₂(10-14)", "family": "metals on semiconductors and insulators", "design": {"substrate": "NaLuS2", "film": "Nb2Se", "fit": 1}, "method": "One abrupt interface between two stoichiometric slabs in vacuum, at 0 K, with the film strained to the substrate. Indices are on the axes of each space group's standard setting. Each crystal was relaxed beforehand in r²SCAN+rVV10 in VASP. The learned potential PET-MAD ranked its faces and endings, and with D3 chose the arrangement, and but for magnetic metals and some other magnets set the film's thinning and inner displacements and each slab's far face, which DFT holds as they are. r²SCAN+rVV10 in our DFT code (PAW, 480 eV, dipole correction) relaxed up to 6 Å on each side of the interface, and the same atoms of each slab alone, for up to three pairs of endings. The values are those of the pair with the highest work of separation less the cost of its two cuts, which is the potential's less what the bare slabs gain in DFT. Band edges are those of the unstrained bulk crystals in HSE06, plus any spin–orbit shift from r²SCAN in VASP, lined up by the atoms' potentials in each slab's middle, and followed to the interface along any field there.", "check_against_measurements": {"summary": "The barriers were compared with published measurements on 249 pairs, whatever face was measured and with a pair's two barriers related by its measured gap, and were 0.45 eV off for electrons and 0.53 for holes (root mean square), with the largest misses on wide gaps. Their differences between two substrates under one metal beat predicting none, though for electrons only narrowly without the gaps of over 5 eV, but those between two metals on one substrate didn't: they were 0.44 eV off against 0.38, though 70% of those measured at 0.2 eV or more had the right sign. The works were compared with those of 62 pairs, mostly from liquid drops on ceramics or glass and then raised by 28% (the median by which the solid metals' calculated surface energies exceed their liquids' measured surface tensions), and were 0.76 J/m² too high on average, most of all on nitrides, SiC and diamond, and their differences were worse than predicting none (1.04 against 0.54 J/m²). The dipole is unchecked. Where two metals' barriers were calculated to differ by 0.65 eV or more, the measured difference was typically a third of that, so a ranking of metals is the calculation's, and may not hold in real contacts. The 25 electron barriers that were calculated at 0.6 eV or less, with 1.5 eV or more for holes, were 0.5 eV too low on average. About a fifth of the library was added after this comparison: most of its magnets, ordered alloys and semimetals, every crystal of over 24 atoms, and those with Pr, Nd or a noble gas. Eleven electron barriers with those metals, seven of them Cr's, were then 0.77 eV off, or 0.43 without Cr on BN, which was 2.2 eV too low. Three more were stopped unfinished.", "properties": {"electron barrier": {"bar": "missed, with an error in a change of substrate of 0.63 eV, against a bar of 0.40 and 1.31 for predicting no change", "least_change_taken_as_resolved": "0.65 eV"}, "hole barrier": {"bar": "missed, with an error in a change of substrate of 0.80 eV, against a bar of 0.40 and 1.71 for predicting no change", "least_change_taken_as_resolved": "0.8 eV"}}, "failed": {"a barrier's change between two metals on one substrate": "an error of 0.44 eV, against a bar of 0.40 and 0.38 for predicting no change", "work of separation": "an error in a change of 1.04 J/m², against a bar of 0.45 and 0.54 for predicting no change"}}, "known_limit": "Against measurements of liquid metals on crystals with a gap, this method's works of separation did worse than predicting no change. They are those of ideal, clean faces, and can be many times the measured ones, above all on diamond, SiC and nitrides. Where our DFT code holds a lanthanide's 4f shell in the core, it uses pslibrary's PAW files with an added f projector. That projector was set by agreement with VASP, so a repeat in VASP isn't wholly independent.", "warnings": ["The 4f electrons of Lu are held in the core, as for a trivalent atom, by pslibrary's PAW files with an added f projector that was set by agreement with VASP.", "Nothing tests how far the two crystals would react in time, or whether this interface could be grown. Other faces, endings or oxygen contents can give very different values."], "substrate": {"formula": "NaLuS2", "space_group": "R-3m", "lattice_lengths_A": [3.865, 3.865, 19.616], "face": "(10-14)", "cells_in_the_ending": 1, "outer_planes_before_relaxing": "NaLuS₂, NaLuS₂ at 2.9 Å", "on_the_relaxed_bare_face": "each element's outermost atom lies at a depth of 0.0 Å for S, 0.1 Å for Na and 0.3 Å for Lu", "hse06_gap_eV": 3.25, "r2scan_rvv10_gap_without_spin_orbit_coupling_eV": 2.73, "spin_orbit_coupling_included": true, "bare_ionisation_energy_eV": 5.74, "bare_electron_affinity_eV": 2.49}, "film": {"formula": "Nb2Se", "space_group": "C2/m", "lattice_lengths_A": [13.995, 3.426, 9.312], "face": "(001)", "cells_in_the_ending": 1, "outer_planes_before_relaxing": "NbSe, Se at 0.6 Å, Nb₂ at 2.3 Å, Nb at 2.6 Å", "on_the_relaxed_bare_face": "each element's outermost atom lies at a depth of 0.0 Å for Se and 0.2 Å for Nb", "note": "The lattice lengths are the unstrained crystal's, and the bare levels the strained film's.", "bare_work_function_eV": 3.66}, "fit": "5 cells of Nb₂Se(001) on 4 of NaLuS₂(10-14), with [1-30] along [3-2-1-1], in 122.4 Å² and 232 atoms; the film is strained by +3.1% and −1.0% in the plane and −0.8% along its normal", "values": {"electron_barrier_eV": 1.11, "hole_barrier_eV": 2.14, "work_of_separation_J_per_m2": 0.64, "shortest_distance_across_A": 2.66, "interface_dipole_eV": 0.06}, "standard_errors": {}, "definitions": {"electron_barrier_eV": "The substrate's conduction edge less the Fermi level.", "hole_barrier_eV": "The Fermi level less the substrate's valence edge.", "work_of_separation_J_per_m2": "The energy to part the interface into two relaxed slabs, with the film still strained.", "shortest_distance_across_A": "The shortest distance between an atom of the substrate and one of the film.", "interface_dipole_eV": "How far joining raises the film's levels against the substrate's, from where a common vacuum level puts them."}, "search": ["the learned potential PET-MAD, with D3's dispersion, relaxed 32 placings, and has a work of separation of 0.77 J/m² for this one", "NaLuS₂ ends, before relaxing and in one cell of its face, in NaLuS₂, NaLuS₂ at 2.9 Å", "Nb₂Se ends, before relaxing and in one cell of its face, in NbSe, Se at 0.6 Å, Nb₂ at 2.3 Å, Nb at 2.6 Å"], "other_endings": [], "bonding": "shortest distance across 2.66 Å (Nb–S, the film's atom first); contacts within 1.17 times their covalent radii and 0.7 Å of both atoms' shortest: Nb–S 3.3 per nm² at 2.66–2.95 Å, Se–Lu 3.3 per nm² at 2.99–3.27 Å, Se–Na 1.6 per nm² at 3.05–3.17 Å, Nb–Na 1.6 per nm² at 3.34–3.39 Å, Nb–Lu 1.6 per nm² at 3.40–3.49 Å", "structure": {"cell_A": [[3.865, 7.917, 0.0], [-11.594, 7.917, 0.0], [0.0, 0.0, 50.4]], "symbols": "S Na Lu S S Na Lu S S Na Lu S S Na Lu S S Na Lu S S Na Lu S S Na Lu S S Na Lu S S Na Lu S S Na Lu S S Na Lu S S Na Lu S S Na Lu S S Na Lu S S Na Lu S S Na Lu S S Na Lu S S Na Lu S S Na Lu S S Na Lu S S Na Lu S S Na Lu S S Na Lu S S Na Lu S S Na Lu S S Na Lu S S Na Lu S S Na Lu S Nb Se Se Nb Nb Nb Nb Nb Nb Se Se Nb Nb Se Se Nb Nb Nb Nb Nb Nb Se Se Nb Nb Se Se Nb Nb Nb Nb Nb Nb Se Se Nb Nb Se Se Nb Nb Nb Nb Nb Nb Se Se Nb Nb Se Se Nb Nb Nb Nb Nb Nb Se Se Nb Nb Se Se Nb Nb Nb Nb Nb Nb Se Se Nb Nb Se Se Nb Nb Nb Nb Nb Nb Se Se Nb Nb Se Se Nb Nb Nb Nb Nb Nb Se Se Nb Nb Se Se Nb Nb Nb Nb Nb Nb Se Se Nb Nb Se Se Nb Nb Nb Nb Nb Nb Se Se Nb", "substrate_atoms": 112, "positions_from_the_learned_potential_A": [[-9.66, 6.63, 7.45], [-3.86, 12.44, 7.56], [-3.86, 8.36, 7.78], [-5.79, 10.25, 7.68], [-3.86, 8.5, 10.34], [-5.8, 14.3, 10.33], [-5.8, 10.38, 10.35], [-3.86, 12.22, 10.44], [-5.8, 10.39, 13.04], [-3.86, 8.29, 13.13], [-3.86, 12.24, 13.13], [-5.8, 14.09, 13.22], [-3.86, 12.28, 15.81], [-5.8, 10.17, 15.9], [-5.8, 14.13, 15.9], [-3.86, 8.06, 15.98], [-5.8, 14.17, 18.57], [-3.86, 12.06, 18.66], [-3.86, 8.1, 18.66], [-5.8, 9.95, 18.75], [-3.88, 8.13, 21.36], [-5.8, 13.95, 21.37], [-5.79, 10.01, 21.39], [-3.83, 11.88, 21.49], [-5.81, 10.09, 23.99], [-7.77, 7.94, 24.1], [-7.68, 12.03, 24.11], [-5.78, 13.79, 24.1], [-5.79, 6.63, 7.45], [-3.86, 4.53, 7.56], [0.0, 8.36, 7.78], [-1.93, 10.25, 7.68], [0.0, 8.5, 10.34], [-5.8, 6.38, 10.33], [-1.93, 10.38, 10.35], [-3.86, 4.3, 10.44], [-1.93, 10.39, 13.04], [0.0, 8.29, 13.13], [-3.86, 4.33, 13.13], [-5.8, 6.18, 13.22], [-3.86, 4.36, 15.81], [-1.93, 10.17, 15.9], [-5.8, 6.21, 15.9], [0.0, 8.06, 15.98], [-5.8, 6.25, 18.57], [-3.86, 4.14, 18.66], [0.0, 8.1, 18.66], [-1.93, 9.95, 18.75], [-0.01, 8.11, 21.32], [-5.78, 6.04, 21.41], [-1.94, 9.98, 21.43], [-3.88, 3.92, 21.52], [-1.95, 10.03, 24.09], [-3.85, 7.9, 24.27], [-3.95, 11.92, 24.12], [-5.87, 5.7, 24.69], [1.94, 6.63, 7.45], [-7.73, 12.44, 7.56], [-7.73, 8.36, 7.78], [-9.66, 10.25, 7.68], [-7.73, 8.5, 10.34], [1.93, 6.38, 10.33], [-9.66, 10.38, 10.35], [-7.73, 12.22, 10.44], [-9.66, 10.39, 13.04], [-7.73, 8.29, 13.13], [-7.73, 12.24, 13.13], [1.93, 6.18, 13.22], [-7.73, 12.28, 15.81], [-9.66, 10.17, 15.9], [1.93, 6.21, 15.9], [-7.73, 8.06, 15.98], [1.93, 6.25, 18.57], [-7.73, 12.06, 18.66], [-7.73, 8.1, 18.66], [-9.66, 9.95, 18.75], [-7.71, 8.14, 21.34], [1.91, 6.04, 21.44], [-9.64, 9.97, 21.46], [-7.77, 11.86, 21.48], [-9.53, 10.08, 24.33], [-11.54, 7.91, 24.27], [-0.07, 3.92, 24.22], [1.82, 5.78, 24.4], [-1.93, 6.63, 7.45], [0.0, 4.53, 7.56], [0.0, 0.44, 7.78], [-1.93, 2.33, 7.68], [0.0, 0.58, 10.34], [-1.93, 6.38, 10.33], [-1.93, 2.47, 10.35], [0.0, 4.3, 10.44], [-1.93, 2.48, 13.04], [-0.0, 0.37, 13.13], [0.0, 4.33, 13.13], [-1.93, 6.18, 13.22], [0.0, 4.36, 15.81], [-1.93, 2.26, 15.9], [-1.93, 6.21, 15.9], [-0.0, 0.15, 15.98], [-1.93, 6.25, 18.57], [0.0, 4.14, 18.66], [-0.0, 0.18, 18.66], [-1.93, 2.03, 18.75], [0.02, 0.21, 21.37], [-1.95, 6.01, 21.42], [-1.93, 2.04, 21.42], [0.03, 3.89, 21.58], [-1.95, 2.01, 24.06], [-0.11, 7.77, 24.01], [-3.81, 3.9, 24.16], [-1.97, 5.72, 24.22], [1.09, 7.31, 42.72], [0.11, 4.84, 42.95], [-7.96, 14.52, 42.54], [-1.33, 6.08, 40.94], [1.6, 5.59, 40.7], [2.86, 8.2, 40.52], [-0.46, 4.53, 38.62], [0.75, 7.12, 38.44], [-7.93, 14.57, 38.23], [-1.24, 6.14, 36.64], [2.27, 7.88, 36.26], [1.28, 5.42, 36.11], [1.46, 7.51, 33.8], [0.47, 5.05, 33.65], [-7.61, 14.72, 33.26], [-0.92, 6.28, 31.68], [1.98, 5.82, 31.46], [-0.64, 0.49, 31.28], [-0.1, 4.75, 29.36], [1.14, 7.35, 29.21], [-7.51, 14.73, 28.96], [-0.81, 6.39, 27.37], [2.68, 8.12, 27.03], [1.69, 5.65, 27.01], [-0.45, 10.47, 42.72], [-1.43, 8.01, 42.95], [-1.78, 1.86, 42.54], [-2.87, 9.25, 40.94], [0.05, 8.75, 40.7], [-2.55, 3.45, 40.52], [-2.0, 7.7, 38.62], [-0.79, 10.28, 38.44], [-1.75, 1.9, 38.23], [-2.79, 9.3, 36.64], [-3.14, 3.13, 36.26], [-0.27, 8.59, 36.11], [-3.95, 2.76, 33.8], [-1.08, 8.22, 33.65], [-1.43, 2.05, 33.26], [-2.47, 9.45, 31.68], [0.44, 8.98, 31.46], [-2.2, 3.64, 31.31], [-1.66, 7.94, 29.39], [-0.43, 10.53, 29.23], [-1.36, 2.12, 28.99], [-2.39, 9.57, 27.42], [-2.91, 3.45, 27.0], [0.16, 8.84, 27.2], [-5.86, 5.72, 42.72], [-2.98, 11.18, 42.95], [-3.32, 5.02, 42.54], [-4.42, 12.41, 40.94], [-5.36, 4.0, 40.7], [-4.09, 6.62, 40.52], [-3.55, 10.86, 38.62], [-6.21, 5.53, 38.44], [-3.29, 5.07, 38.23], [-4.33, 12.47, 36.64], [-4.69, 6.3, 36.26], [-1.81, 11.76, 36.11], [-5.5, 5.93, 33.8], [-2.62, 11.39, 33.65], [-2.98, 5.22, 33.26], [-4.01, 12.61, 31.68], [-4.97, 4.23, 31.46], [-3.72, 6.83, 31.32], [-3.23, 11.14, 29.34], [-5.77, 5.79, 29.3], [-2.86, 5.27, 29.03], [-4.19, 12.46, 27.15], [-4.16, 6.62, 27.17], [-5.45, 4.32, 27.05], [-7.41, 8.89, 42.72], [-8.39, 6.43, 42.95], [-4.87, 8.19, 42.54], [-9.83, 7.66, 40.94], [-6.9, 7.17, 40.7], [-5.64, 9.79, 40.52], [-5.1, 14.03, 38.62], [-7.75, 8.7, 38.44], [-4.84, 8.23, 38.23], [-9.74, 7.72, 36.64], [-6.23, 9.46, 36.26], [-7.22, 7.01, 36.11], [-7.04, 9.1, 33.8], [-8.03, 6.64, 33.65], [-4.52, 8.38, 33.26], [-9.43, 7.86, 31.68], [-6.52, 7.4, 31.46], [-5.31, 9.98, 31.3], [-8.57, 6.23, 29.31], [-7.43, 8.87, 29.24], [-4.48, 8.48, 29.04], [-9.32, 7.83, 27.32], [-6.04, 9.48, 27.04], [-6.76, 6.87, 27.07], [-8.95, 12.06, 42.72], [-9.94, 9.59, 42.95], [-6.41, 11.36, 42.54], [0.22, 2.91, 40.94], [-8.45, 10.34, 40.7], [-7.18, 12.95, 40.52], [-10.51, 9.28, 38.62], [-9.3, 11.87, 38.44], [-6.39, 11.4, 38.23], [0.3, 2.97, 36.64], [-7.78, 12.63, 36.26], [-8.77, 10.17, 36.11], [-8.59, 12.26, 33.8], [-9.58, 9.8, 33.65], [-6.07, 11.55, 33.26], [0.62, 3.11, 31.68], [-8.07, 10.57, 31.46], [-6.84, 13.15, 31.28], [-10.17, 9.47, 29.27], [-8.94, 12.07, 29.18], [-6.05, 11.52, 28.96], [0.53, 3.22, 27.26], [-7.43, 12.75, 26.99], [-8.57, 10.36, 27.0]], "relaxed_positions_A": [[-9.66, 6.63, 7.45], [-3.86, 12.44, 7.56], [-3.86, 8.36, 7.78], [-5.79, 10.25, 7.68], [-3.86, 8.5, 10.34], [-5.8, 14.3, 10.33], [-5.8, 10.38, 10.35], [-3.86, 12.22, 10.44], [-5.8, 10.39, 13.04], [-3.86, 8.29, 13.13], [-3.86, 12.24, 13.13], [-5.8, 14.09, 13.22], [-3.86, 12.28, 15.81], [-5.8, 10.17, 15.9], [-5.8, 14.13, 15.9], [-3.86, 8.06, 15.98], [-5.8, 14.17, 18.57], [-3.86, 12.06, 18.66], [-3.86, 8.1, 18.66], [-5.8, 9.95, 18.75], [-3.88, 8.14, 21.34], [-5.79, 13.95, 21.38], [-5.79, 10.01, 21.39], [-3.83, 11.86, 21.48], [-5.81, 10.09, 23.98], [-7.74, 7.93, 24.11], [-7.67, 12.02, 24.12], [-5.76, 13.76, 24.11], [-5.79, 6.63, 7.45], [-3.86, 4.53, 7.56], [0.0, 8.36, 7.78], [-1.93, 10.25, 7.68], [0.0, 8.5, 10.34], [-5.8, 6.38, 10.33], [-1.93, 10.38, 10.35], [-3.86, 4.3, 10.44], [-1.93, 10.39, 13.04], [0.0, 8.29, 13.13], [-3.86, 4.33, 13.13], [-5.8, 6.18, 13.22], [-3.86, 4.36, 15.81], [-1.93, 10.17, 15.9], [-5.8, 6.21, 15.9], [0.0, 8.06, 15.98], [-5.8, 6.25, 18.57], [-3.86, 4.14, 18.66], [0.0, 8.1, 18.66], [-1.93, 9.95, 18.75], [0.0, 8.12, 21.3], [-5.78, 6.03, 21.45], [-1.94, 9.97, 21.42], [-3.88, 3.91, 21.51], [-1.94, 10.02, 24.06], [-3.85, 7.89, 24.31], [-3.94, 11.9, 24.1], [-5.87, 5.67, 24.66], [1.94, 6.63, 7.45], [-7.73, 12.44, 7.56], [-7.73, 8.36, 7.78], [-9.66, 10.25, 7.68], [-7.73, 8.5, 10.34], [1.93, 6.38, 10.33], [-9.66, 10.38, 10.35], [-7.73, 12.22, 10.44], [-9.66, 10.39, 13.04], [-7.73, 8.29, 13.13], [-7.73, 12.24, 13.13], [1.93, 6.18, 13.22], [-7.73, 12.28, 15.81], [-9.66, 10.17, 15.9], [1.93, 6.21, 15.9], [-7.73, 8.06, 15.98], [1.93, 6.25, 18.57], [-7.73, 12.06, 18.66], [-7.73, 8.1, 18.66], [-9.66, 9.95, 18.75], [-7.71, 8.14, 21.33], [1.92, 6.03, 21.45], [-9.64, 9.97, 21.46], [-7.77, 11.85, 21.49], [-9.54, 10.09, 24.3], [-11.54, 7.89, 24.28], [-0.06, 3.93, 24.2], [1.83, 5.77, 24.41], [-1.93, 6.63, 7.45], [0.0, 4.53, 7.56], [0.0, 0.44, 7.78], [-1.93, 2.33, 7.68], [0.0, 0.58, 10.34], [-1.93, 6.38, 10.33], [-1.93, 2.47, 10.35], [0.0, 4.3, 10.44], [-1.93, 2.48, 13.04], [0.0, 0.37, 13.13], [0.0, 4.33, 13.13], [-1.93, 6.18, 13.22], [0.0, 4.36, 15.81], [-1.93, 2.26, 15.9], [-1.93, 6.21, 15.9], [0.0, 0.15, 15.98], [-1.93, 6.25, 18.57], [0.0, 4.14, 18.66], [0.0, 0.18, 18.66], [-1.93, 2.03, 18.75], [0.02, 0.22, 21.35], [-1.95, 6.0, 21.43], [-1.93, 2.05, 21.42], [0.03, 3.88, 21.58], [-1.94, 2.02, 24.06], [-0.09, 7.78, 24.0], [-3.82, 3.91, 24.16], [-1.96, 5.71, 24.21], [1.08, 7.27, 42.77], [0.09, 4.81, 43.0], [-7.98, 14.49, 42.58], [-1.35, 6.05, 40.99], [1.58, 5.56, 40.75], [2.85, 8.17, 40.56], [-0.48, 4.5, 38.66], [0.73, 7.09, 38.49], [-7.95, 14.54, 38.27], [-1.26, 6.1, 36.69], [2.25, 7.85, 36.31], [1.26, 5.39, 36.16], [1.44, 7.48, 33.85], [0.45, 5.02, 33.7], [-7.63, 14.68, 33.31], [-0.94, 6.25, 31.73], [1.96, 5.78, 31.51], [-0.67, 0.44, 31.31], [-0.11, 4.74, 29.43], [1.14, 7.35, 29.27], [-7.55, 14.74, 29.05], [-0.86, 6.36, 27.45], [2.68, 8.15, 27.06], [1.66, 5.7, 27.07], [-0.47, 10.44, 42.77], [-1.45, 7.98, 43.0], [-1.8, 1.82, 42.58], [-2.89, 9.22, 40.99], [0.03, 8.72, 40.75], [-2.57, 3.42, 40.56], [-2.02, 7.67, 38.66], [-0.81, 10.25, 38.49], [-1.77, 1.87, 38.27], [-2.81, 9.27, 36.69], [-3.16, 3.1, 36.31], [-0.29, 8.56, 36.16], [-3.97, 2.73, 33.85], [-1.1, 8.19, 33.7], [-1.45, 2.02, 33.31], [-2.49, 9.42, 31.73], [0.42, 8.95, 31.51], [-2.23, 3.6, 31.34], [-1.67, 7.94, 29.44], [-0.42, 10.53, 29.26], [-1.37, 2.14, 29.06], [-2.39, 9.57, 27.45], [-2.92, 3.41, 27.0], [0.17, 8.79, 27.23], [-5.88, 5.69, 42.77], [-3.0, 11.15, 43.0], [-3.34, 4.99, 42.58], [-4.44, 12.38, 40.99], [-5.38, 3.97, 40.75], [-4.11, 6.59, 40.56], [-3.57, 10.83, 38.66], [-6.22, 5.5, 38.49], [-3.31, 5.04, 38.27], [-4.35, 12.44, 36.69], [-4.7, 6.27, 36.31], [-1.83, 11.72, 36.16], [-5.52, 5.9, 33.85], [-2.64, 11.35, 33.7], [-2.99, 5.18, 33.31], [-4.03, 12.58, 31.73], [-4.99, 4.2, 31.51], [-3.75, 6.79, 31.35], [-3.23, 11.12, 29.39], [-5.79, 5.79, 29.33], [-2.88, 5.26, 29.09], [-4.17, 12.48, 27.25], [-4.2, 6.6, 27.19], [-5.43, 4.32, 27.12], [-7.43, 8.86, 42.77], [-8.41, 6.4, 43.0], [-4.89, 8.16, 42.58], [-9.85, 7.63, 40.99], [-6.92, 7.14, 40.75], [-5.66, 9.75, 40.56], [-5.12, 14.0, 38.66], [-7.77, 8.67, 38.49], [-4.86, 8.2, 38.27], [-9.76, 7.69, 36.69], [-6.25, 9.43, 36.31], [-7.24, 6.97, 36.16], [-7.06, 9.06, 33.85], [-8.05, 6.6, 33.7], [-4.54, 8.35, 33.31], [-9.44, 7.83, 31.73], [-6.54, 7.37, 31.51], [-5.33, 9.93, 31.34], [-8.61, 6.23, 29.35], [-7.43, 8.87, 29.28], [-4.5, 8.5, 29.09], [-9.34, 7.84, 27.38], [-6.04, 9.51, 27.05], [-6.77, 6.93, 27.14], [-8.97, 12.02, 42.77], [-9.96, 9.56, 43.0], [-6.43, 11.32, 42.58], [0.2, 2.88, 40.99], [-8.47, 10.31, 40.75], [-7.2, 12.92, 40.56], [-10.53, 9.25, 38.66], [-9.32, 11.84, 38.49], [-6.4, 11.37, 38.27], [0.29, 2.94, 36.69], [-7.8, 12.6, 36.31], [-8.79, 10.14, 36.16], [-8.61, 12.23, 33.85], [-9.6, 9.77, 33.7], [-6.09, 11.52, 33.31], [0.6, 3.08, 31.73], [-8.09, 10.53, 31.51], [-6.88, 13.1, 31.31], [-10.17, 9.47, 29.34], [-8.96, 12.07, 29.22], [-6.06, 11.53, 29.02], [0.55, 3.23, 27.34], [-7.45, 12.77, 27.01], [-8.55, 10.37, 27.06]], "largest_force_eV_per_A": 0.068}, "run_times": ["structure search with the learned potential PET-MAD and D3 (232 atoms): 358 s on 16 vCPUs (AMD EPYC).", "r²SCAN+rVV10 potentials and edges of a bulk crystal in our DFT code (4 atoms): 4 s on 16 vCPUs (AMD EPYC).", "HSE06 band edges of a bulk crystal in our DFT code (4 atoms): 17 s on 16 vCPUs (AMD EPYC).", "r²SCAN+rVV10 relaxation of a slab in our DFT code, 2 runs (112 to 232 atoms): 393 to 13,316 s each on 16 vCPUs (Intel Xeon).", "r²SCAN+rVV10 single point of a slab in our DFT code (232 atoms): 1,866 s on 60 vCPUs (Intel Xeon).", "r²SCAN+rVV10 single point of a slab in our DFT code (112 atoms): 296 s on 16 vCPUs (Intel Xeon).", "r²SCAN+rVV10 relaxation of a slab in our DFT code (120 atoms): 295 s on 16 vCPUs (Intel Xeon).", "r²SCAN+rVV10 single point of a slab in our DFT code (120 atoms): 168 s on 16 vCPUs (Intel Xeon)."]}